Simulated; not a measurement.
{"formula": "Rh8Pt3", "space_group": "C2/m", "property": "electric field gradients and quadrupole couplings", "method": {"name": "r²SCAN", "program": "dft", "known_error": "In our tests on 74 crystals, 83 quadrupole couplings of various elements lay typically 10% from the measured ones, and within 25% four times in five, though small ones can be far off."}, "notes": ["Spin–orbit coupling is left out, which can move the gradients at and beside Pt. In our tests it moved some heavy elements' by next to nothing, and Bi's in Bi₂Se₃ by over half."], "caution": "Some of these results are doubtful; see the notes after them.", "structure": {"cell": {"a": 8.588, "b": 3.835, "c": 9.79, "beta": 105.25}, "sites": [["Rh", "4i", 0.1813, 0, 0.2724], ["Rh", "4i", 0.2721, 0, 0.9083], ["Rh", "4i", 0.3616, 0, 0.5452], ["Rh", "4i", 0.454, 0, 0.1805], ["Pt", "2a", 0, 0, 0], ["Pt", "4i", 0.0909, 0, 0.6379]], "relaxed_in": "r²SCAN", "starting_structure": "a guess, made by putting other elements into another crystal's structure, and relaxing or resizing it with learned potentials"}, "values": {"sites": null}, "ground_state": {"method": "r²SCAN", "program": "dft", "energy_above_hull_meV_per_atom": 0, "magnetic_order": "none"}, "notes_on_the_results": {"notes": ["The gradients are for atoms at rest. Vzz is the tensor's principal value of largest size, in 10²¹ V/m², and η its asymmetry. A site's number counts its element's sites in the structure's order. None is given as a value, since a gradient at Pt didn't settle.", "The gradient at Pt1 didn't settle, since its Vzz of about −0.52 changes by 0.34 on a coarser mesh of k-points.", "At Pt2, Vzz = −1.20 along its bonds to Pt and Rh and η = 0.10. A coarser mesh of k-points changes it by 23%.", "By Löwdin's projections, Pt2's d orbitals hold 8.84 electrons, and dxy + dx²−y² − (dxz + dyz)/2 − dz² is 0.00, with z along the axis of Vzz. These counts move charge from anions to cations, so they compare only between sites with like neighbours, and to about 0.03 electron. A positive imbalance makes Vzz more positive, but uneven p orbitals, which aren't counted, often outweigh it.", "Vzz at other sites: Rh1 −0.25, Rh2 −0.16, Rh3 +0.34 (with η = 0.86, so of unsure sign), Rh4 +0.56. Vzz at Rh1, Rh2 and Rh3 is unsure, since it changes much with the k-points.", "At another element's site that isn't called unsure, a coarser mesh of k-points may change the gradient by up to a quarter, or by 0.04 × 10²¹ V/m² where it is small."]}, "run_times": {"this_property": ["r²SCAN single point with electric field gradients, 2 runs (11 atoms, 800 eV cutoff): 36 s (540 k-points) and 79 s (1,200 k-points) on 16 vCPUs (AMD EPYC).", "r²SCAN single point (11 atoms, 540 k-points): 20 s on 16 vCPUs (AMD EPYC).", "Together these used 36 vCPU-minutes."]}}